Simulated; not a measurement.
{"formula": "CoFeN2", "space_group": "R3m", "property": "Bader charges", "method": {"name": "r²SCAN, with Bader's analysis of the density", "program": "our DFT code", "known_error": "In our tests on over 100 crystals, our DFT code's and VASP's mean charges of an element differed by 0.01 e in the median, and by about 0.3 e at most, in perchlorates, where our DFT code's match a calculation with all the electrons."}, "notes": ["Sites are numbered by element in the order of the structure's list, and are given only where an element's atoms differ by 0.05 e or more.", "A Bader charge is not an oxidation state: in a salt it's usually smaller, and in an alloy it also counts how the atoms share the space.", "Our own script averages the atoms' charges, and gives any maximum of the density on a bond between two like atoms of a non-metal or metalloid to those atoms.", "Electrons between the atoms, as in an electride, count as an atom's unless the density has a maximum there.", "The remaining notes are on the crystal's structure and ground state.", "r²SCAN can give a metal moments that are too large, or that the real one lacks, and can choose the wrong order."], "caution": "The crystal's structure or ground state is in some doubt; see the notes after the results.", "structure": {"cell": {"a": 3.073, "c": 15.015}, "sites": [["Co", "3a", 0, 0, 0], ["Fe", "3a", 0, 0, 0.4977], ["N", "3a", 0, 0, 0.3734], ["N", "3a", 0, 0, 0.8742]], "relaxed_in": "r²SCAN", "starting_structure": "a guess, made by putting other elements into another crystal's structure, and relaxing or resizing it with learned potentials"}, "values": {"mean_charges_e": {"Co": 1.15, "Fe": 1.36, "N": -1.25}, "charges_of_unlike_sites_e": {"N1": -1.21, "N2": -1.3}, "mean_basin_volumes_Å3": {"Co": 9.3, "Fe": 9.1, "N": 11.2}}, "ground_state": {"method": "r²SCAN", "program": "our DFT code", "energy_above_hull_meV_per_atom": 139, "magnetic_order": "antiferromagnetic"}, "notes_on_the_results": {"notes": ["The remaining notes are on the crystal's structure and ground state.", "In its magnetic order, a distortion strains the crystal by up to 2.3% and shifts atoms by up to 0.02 Å, which is averaged out in the structure that is given."]}, "run_times": {"this_property": ["Our DFT code, r²SCAN single point with Bader charges (8 atoms, 1,008 k-points, spin-polarised): 83 s on 16 vCPUs (Intel Xeon)."]}}